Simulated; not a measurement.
{"material": "P6₃/mmc Hf(10-11) on P2₁/c Ca₃WO₆(10-1)", "family": "metals on semiconductors and insulators", "design": {"substrate": "Ca3WO6", "film": "Hf", "fit": 1}, "method": "One abrupt interface between two stoichiometric slabs in vacuum, at 0 K, with the film strained to the substrate. Indices are on the axes of each space group's standard setting. Each crystal was relaxed beforehand in r²SCAN+rVV10 in VASP. The learned potential PET-MAD ranked its faces and endings, and with D3 chose the arrangement, and but for magnetic metals and some other magnets set the film's thinning and inner displacements and each slab's far face, which DFT holds as they are. r²SCAN+rVV10 in our DFT code (PAW, 480 eV, dipole correction) relaxed up to 6 Å on each side of the interface, and the same atoms of each slab alone, for up to three pairs of endings. The values are those of the pair with the highest work of separation less the cost of its two cuts, which is the potential's less what the bare slabs gain in DFT. Band edges are those of the unstrained bulk crystals in HSE06, plus any spin–orbit shift from r²SCAN in VASP, lined up by the atoms' potentials in each slab's middle, and followed to the interface along any field there.", "check_against_measurements": {"summary": "The barriers were compared with published measurements on 249 pairs, whatever face was measured and with a pair's two barriers related by its measured gap, and were 0.45 eV off for electrons and 0.53 for holes (root mean square), with the largest misses on wide gaps. Their differences between two substrates under one metal beat predicting none, though for electrons only narrowly without the gaps of over 5 eV, but those between two metals on one substrate didn't: they were 0.44 eV off against 0.38, though 70% of those measured at 0.2 eV or more had the right sign. The works were compared with those of 62 pairs, mostly from liquid drops on ceramics or glass and then raised by 28% (the median by which the solid metals' calculated surface energies exceed their liquids' measured surface tensions), and were 0.76 J/m² too high on average, most of all on nitrides, SiC and diamond, and their differences were worse than predicting none (1.04 against 0.54 J/m²). The dipole is unchecked. Where two metals' barriers were calculated to differ by 0.65 eV or more, the measured difference was typically a third of that, so a ranking of metals is the calculation's, and may not hold in real contacts. The 25 electron barriers that were calculated at 0.6 eV or less, with 1.5 eV or more for holes, were 0.5 eV too low on average. About a fifth of the library was added after this comparison: most of its magnets, ordered alloys and semimetals, every crystal of over 24 atoms, and those with Pr, Nd or a noble gas. Eleven electron barriers with those metals, seven of them Cr's, were then 0.77 eV off, or 0.43 without Cr on BN, which was 2.2 eV too low. Three more were stopped unfinished.", "properties": {"electron barrier": {"bar": "missed, with an error in a change of substrate of 0.63 eV, against a bar of 0.40 and 1.31 for predicting no change", "least_change_taken_as_resolved": "0.65 eV"}, "hole barrier": {"bar": "missed, with an error in a change of substrate of 0.80 eV, against a bar of 0.40 and 1.71 for predicting no change", "least_change_taken_as_resolved": "0.8 eV"}}, "failed": {"a barrier's change between two metals on one substrate": "an error of 0.44 eV, against a bar of 0.40 and 0.38 for predicting no change", "work of separation": "an error in a change of 1.04 J/m², against a bar of 0.45 and 0.54 for predicting no change"}}, "known_limit": "Against measurements of liquid metals on crystals with a gap, this method's works of separation did worse than predicting no change. They are those of ideal, clean faces, and can be many times the measured ones, above all on diamond, SiC and nitrides.", "warnings": ["Nothing tests how far the two crystals would react in time, or whether this interface could be grown. Other faces, endings or oxygen contents can give very different values."], "caution": "Some of these results are doubtful; see the notes after them.", "substrate": {"formula": "Ca3WO6", "space_group": "P2_1/c", "lattice_lengths_A": [5.518, 5.811, 9.664], "face": "(10-1)", "cells_in_the_ending": 1, "outer_planes_before_relaxing": "O₂, O at 0.5 Å, Ca₃W at 1.2 Å, O₂ at 2.0 Å", "on_the_relaxed_bare_face": "each element's outermost atom lies at a depth of 0.0 Å for O, 0.6 Å for Ca and 1.0 Å for W", "hse06_gap_eV": 4.62, "r2scan_rvv10_gap_without_spin_orbit_coupling_eV": 3.63, "spin_orbit_coupling_included": true, "bare_ionisation_energy_eV": 7.21, "bare_electron_affinity_eV": 2.59}, "film": {"formula": "Hf", "space_group": "P6_3/mmc", "lattice_lengths_A": [3.183, 3.183, 5.022], "face": "(10-11)", "cells_in_the_ending": 1, "outer_planes_before_relaxing": "Hf, Hf at 0.4 Å, Hf at 2.4 Å, Hf at 2.8 Å", "note": "The lattice lengths are the unstrained crystal's, and the bare levels the strained film's.", "bare_work_function_eV": 3.97}, "fit": "5 cells of Hf(10-11) on 2 of Ca₃WO₆(10-1), with [1-543] along [111], in 92.6 Å² and 190 atoms; the film is strained by +1.4% and +0.1% in the plane and −0.4% along its normal", "values": {"electron_barrier_eV": 0.16, "hole_barrier_eV": 4.46, "work_of_separation_J_per_m2": 2.74, "shortest_distance_across_A": 2.06, "interface_dipole_eV": 1.22}, "standard_errors": {"electron_barrier_eV": 0.2, "hole_barrier_eV": 0.2, "interface_dipole_eV": 0.2}, "definitions": {"electron_barrier_eV": "The substrate's conduction edge less the Fermi level.", "hole_barrier_eV": "The Fermi level less the substrate's valence edge.", "work_of_separation_J_per_m2": "The energy to part the interface into two relaxed slabs, with the film still strained.", "shortest_distance_across_A": "The shortest distance between an atom of the substrate and one of the film.", "interface_dipole_eV": "How far joining raises the film's levels against the substrate's, from where a common vacuum level puts them.", "standard_errors": "Rough allowances for tied endings, a field in a slab, charge in r²SCAN's bands or a semimetal's gap on the k-mesh. They aren't statistical, and leave out the method's own error."}, "search": ["the learned potential PET-MAD, with D3's dispersion, relaxed 32 placings of 2 pairs of endings, and has a work of separation of 2.88 J/m² for this one", "Ca₃WO₆ ends, before relaxing and in one cell of its face, in O₂, O at 0.5 Å, Ca₃W at 1.2 Å, O₂ at 2.0 Å", "Hf ends, before relaxing and in one cell of its face, in Hf, Hf at 0.4 Å, Hf at 2.4 Å, Hf at 2.8 Å"], "other_endings": ["in the same DFT with Ca₃WO₆ ending in O, O₂ at 0.8 Å, Ca₃W at 1.6 Å, O₂ at 2.3 Å (the cut goes through a plane of O₂, and leaves it partly filled, with O), which ranks 0.49 J/m² behind: electron barrier 0.23 eV, hole barrier 4.39 eV, dipole +1.28 eV and work of separation 2.35 J/m², with a bare ionisation energy of 7.09 eV for Ca₃WO₆ and Hf–O nearest across (its joined cell's furthest atom, of O, moved 0.87 Å; less sure, for charge in r²SCAN's own bands)"], "bonding": "shortest distance across 2.06 Å (Hf–O, the film's atom first); contacts within 1.17 times their covalent radii and 0.7 Å of both atoms' shortest: Hf–O 18.4 per nm² at 2.06–2.55 Å", "structure": {"cell_A": [[5.811, 7.967, 0.0], [-5.811, 7.967, 0.0], [0.0, 0.0, 43.2]], "symbols": "O O O Ca Ca W Ca O O O O O O Ca Ca W Ca O O O O O O Ca Ca W Ca O O O O O O Ca Ca W Ca O O O O O O Ca Ca W Ca O O O O O O Ca Ca W Ca O O O O O O Ca Ca W Ca O O O O O O Ca Ca W Ca O O O O O O Ca Ca W Ca O O O O O O Ca Ca W Ca O O O O O O Ca Ca W Ca O O O O O O Ca Ca W Ca O O O O O O Ca Ca W Ca O O O O O O Ca Ca W Ca O O O Hf Hf Hf Hf Hf Hf Hf Hf Hf Hf Hf Hf Hf Hf Hf Hf Hf Hf Hf Hf Hf Hf Hf Hf Hf Hf Hf Hf Hf Hf Hf Hf Hf Hf Hf Hf Hf Hf Hf Hf Hf Hf Hf Hf Hf Hf Hf Hf Hf Hf", "substrate_atoms": 140, "positions_from_the_learned_potential_A": [[-3.45, 8.03, 6.6], [1.77, 3.93, 6.82], [-0.29, 5.63, 6.79], [-2.71, 9.96, 7.35], [0.33, 7.88, 7.27], [0.11, 4.01, 7.59], [3.14, 6.05, 7.24], [-0.35, 10.22, 7.2], [-1.67, 12.19, 8.41], [4.17, 7.49, 8.84], [0.8, 4.11, 9.29], [1.39, 7.25, 9.3], [-3.27, 9.65, 9.59], [-0.34, 13.93, 10.23], [-2.91, 11.89, 10.25], [2.93, 7.86, 10.23], [0.38, 1.93, 10.53], [3.23, 6.09, 10.93], [-1.31, 8.5, 11.25], [-1.05, 11.45, 11.5], [-3.92, 8.3, 11.85], [1.6, 3.34, 12.12], [0.31, 5.71, 12.39], [-2.56, 9.84, 12.94], [-0.0, 7.9, 13.03], [-0.0, 3.92, 13.03], [2.56, 5.96, 13.13], [-0.31, 10.09, 13.67], [-1.6, 12.46, 13.95], [3.92, 7.5, 14.22], [1.02, 4.33, 14.6], [1.3, 7.34, 14.88], [-3.22, 9.71, 15.15], [-0.35, 13.84, 15.7], [-2.91, 11.9, 15.79], [2.91, 7.92, 15.79], [0.35, 1.99, 15.89], [3.22, 6.13, 16.43], [-1.3, 8.49, 16.71], [-1.02, 11.5, 16.98], [-3.92, 8.33, 17.36], [1.6, 3.38, 17.63], [0.31, 5.74, 17.91], [-2.56, 9.88, 18.46], [-0.0, 7.93, 18.55], [0.0, 3.95, 18.55], [2.56, 5.99, 18.64], [-0.31, 10.13, 19.19], [-1.6, 12.49, 19.47], [3.92, 7.54, 19.74], [0.97, 4.33, 20.18], [1.28, 7.43, 20.36], [-3.19, 9.74, 20.69], [-0.39, 13.76, 21.27], [-2.88, 11.9, 21.23], [2.89, 7.9, 21.27], [0.25, 1.88, 21.37], [3.13, 6.07, 21.73], [-1.27, 8.42, 22.3], [-0.91, 11.56, 22.48], [-3.91, 8.55, 22.83], [1.98, 3.86, 23.53], [-0.1, 5.53, 23.34], [-2.3, 10.1, 23.57], [-5.58, 7.96, 24.14], [0.3, 3.84, 24.31], [2.92, 6.07, 23.94], [-2.1, 9.74, 25.76], [3.65, 5.03, 25.84], [3.92, 8.17, 25.57], [2.37, 8.03, 6.6], [1.77, 11.9, 6.82], [-0.29, 13.6, 6.79], [3.1, 9.96, 7.35], [-5.48, 7.88, 7.27], [0.11, 11.97, 7.59], [-2.67, 6.05, 7.24], [-0.35, 2.25, 7.2], [-1.67, 4.22, 8.41], [-1.65, 7.49, 8.84], [0.8, 12.08, 9.29], [-4.42, 7.25, 9.3], [2.54, 9.65, 9.59], [-0.34, 5.97, 10.23], [2.9, 11.89, 10.25], [-2.88, 7.86, 10.23], [0.38, 9.9, 10.53], [-2.58, 6.09, 10.93], [4.5, 8.5, 11.25], [-1.05, 3.48, 11.5], [1.89, 8.3, 11.85], [1.6, 11.31, 12.12], [0.31, 13.67, 12.39], [3.25, 9.84, 12.94], [-0.0, 15.87, 13.03], [-0.0, 11.88, 13.03], [-3.25, 5.96, 13.13], [-0.31, 2.12, 13.67], [-1.6, 4.49, 13.95], [-1.89, 7.5, 14.22], [1.02, 12.3, 14.6], [-4.51, 7.34, 14.88], [2.59, 9.71, 15.15], [-0.35, 5.88, 15.7], [2.91, 11.9, 15.79], [-2.91, 7.92, 15.79], [0.35, 9.96, 15.89], [-2.59, 6.13, 16.43], [4.51, 8.49, 16.71], [-1.02, 3.54, 16.98], [1.89, 8.33, 17.36], [1.6, 11.34, 17.63], [0.31, 13.71, 17.91], [3.25, 9.88, 18.46], [0.0, 15.9, 18.55], [0.0, 11.92, 18.55], [-3.25, 5.99, 18.64], [-0.31, 2.16, 19.19], [-1.6, 4.52, 19.47], [-1.89, 7.54, 19.74], [1.05, 12.32, 20.14], [-4.57, 7.4, 20.47], [2.62, 9.73, 20.77], [-0.35, 5.98, 21.1], [2.96, 11.87, 21.25], [-2.94, 7.91, 21.31], [0.31, 10.01, 21.39], [-2.66, 6.11, 21.9], [4.46, 8.36, 22.33], [-1.06, 3.2, 22.98], [1.84, 8.13, 22.92], [1.74, 11.47, 23.24], [-0.59, 13.9, 23.78], [3.1, 9.76, 23.9], [-0.02, 7.56, 24.05], [0.36, 12.34, 24.23], [-2.52, 5.25, 23.98], [0.52, 2.02, 25.18], [-1.9, 3.5, 25.56], [-1.9, 6.71, 25.67], [1.53, 13.02, 36.6], [-1.68, 13.02, 36.24], [0.23, 14.62, 34.37], [2.9, 6.65, 33.89], [-1.11, 13.02, 31.89], [-4.24, 6.65, 31.49], [3.36, 6.67, 29.44], [0.24, 13.02, 29.05], [-3.8, 6.54, 26.97], [4.69, 6.59, 26.75], [-4.29, 8.24, 36.6], [4.14, 8.24, 36.24], [0.23, 1.87, 34.37], [2.9, 9.83, 33.89], [4.7, 8.24, 31.89], [-4.24, 9.84, 31.49], [3.33, 9.86, 29.4], [-5.59, 8.24, 29.0], [-3.93, 9.88, 26.87], [-1.12, 1.86, 26.72], [1.53, 3.45, 36.6], [-1.68, 3.46, 36.24], [0.23, 5.06, 34.37], [-2.92, 5.05, 33.89], [-1.11, 3.46, 31.89], [1.57, 5.06, 31.49], [-2.47, 5.05, 29.35], [0.25, 3.41, 29.07], [1.99, 5.04, 27.12], [-0.98, 5.07, 26.72], [1.53, 6.64, 36.6], [-1.68, 6.65, 36.24], [0.23, 8.25, 34.37], [-2.92, 8.24, 33.89], [-1.11, 6.65, 31.89], [1.57, 8.24, 31.49], [-2.51, 8.24, 29.45], [0.24, 6.66, 29.12], [1.99, 8.26, 27.11], [-1.13, 8.25, 26.89], [1.53, 9.83, 36.6], [-1.68, 9.83, 36.24], [0.23, 11.43, 34.37], [-2.92, 11.43, 33.89], [-1.11, 9.84, 31.89], [1.57, 11.43, 31.49], [-2.45, 11.39, 29.38], [0.24, 9.85, 29.06], [2.02, 11.5, 26.88], [-1.0, 11.38, 26.5]], "relaxed_positions_A": [[-3.45, 8.03, 6.6], [1.77, 3.93, 6.82], [-0.29, 5.63, 6.79], [-2.71, 9.96, 7.35], [0.33, 7.88, 7.27], [0.11, 4.01, 7.59], [3.14, 6.05, 7.24], [-0.35, 10.22, 7.2], [-1.67, 12.19, 8.41], [4.17, 7.49, 8.84], [0.8, 4.11, 9.29], [1.39, 7.25, 9.3], [-3.27, 9.65, 9.59], [-0.34, 13.93, 10.23], [-2.91, 11.89, 10.25], [2.93, 7.86, 10.23], [0.38, 1.93, 10.53], [3.23, 6.09, 10.93], [-1.31, 8.5, 11.25], [-1.05, 11.45, 11.5], [-3.92, 8.3, 11.85], [1.6, 3.34, 12.12], [0.31, 5.71, 12.39], [-2.56, 9.84, 12.94], [0.0, 7.9, 13.03], [0.0, 3.92, 13.03], [2.56, 5.96, 13.13], [-0.31, 10.09, 13.67], [-1.6, 12.46, 13.95], [3.92, 7.5, 14.22], [1.02, 4.33, 14.6], [1.3, 7.34, 14.88], [-3.22, 9.71, 15.15], [-0.35, 13.84, 15.7], [-2.91, 11.9, 15.79], [2.91, 7.92, 15.79], [0.35, 1.99, 15.89], [3.22, 6.13, 16.43], [-1.3, 8.49, 16.71], [-1.02, 11.5, 16.98], [-3.92, 8.33, 17.36], [1.6, 3.38, 17.63], [0.31, 5.74, 17.91], [-2.56, 9.88, 18.46], [0.0, 7.93, 18.55], [0.0, 3.95, 18.55], [2.56, 5.99, 18.64], [-0.31, 10.13, 19.19], [-1.6, 12.49, 19.47], [3.92, 7.54, 19.74], [0.98, 4.35, 20.16], [1.27, 7.45, 20.34], [-3.19, 9.75, 20.68], [-0.38, 13.8, 21.24], [-2.89, 11.91, 21.27], [2.9, 7.9, 21.29], [0.24, 1.87, 21.39], [3.13, 6.08, 21.75], [-1.29, 8.42, 22.3], [-0.9, 11.52, 22.45], [-3.96, 8.56, 22.8], [1.98, 3.91, 23.65], [-0.05, 5.53, 23.28], [-2.35, 10.08, 23.62], [-5.58, 7.89, 24.15], [0.22, 3.82, 24.25], [2.89, 6.1, 24.0], [-2.09, 9.71, 25.78], [3.72, 5.1, 25.87], [4.03, 8.16, 25.55], [2.37, 8.03, 6.6], [1.77, 11.9, 6.82], [-0.29, 13.6, 6.79], [3.1, 9.96, 7.35], [-5.48, 7.88, 7.27], [0.11, 11.97, 7.59], [-2.67, 6.05, 7.24], [-0.35, 2.25, 7.2], [-1.67, 4.22, 8.41], [-1.65, 7.49, 8.84], [0.8, 12.08, 9.29], [-4.42, 7.25, 9.3], [2.54, 9.65, 9.59], [-0.34, 5.97, 10.23], [2.9, 11.89, 10.25], [-2.88, 7.86, 10.23], [0.38, 9.9, 10.53], [-2.58, 6.09, 10.93], [4.5, 8.5, 11.25], [-1.05, 3.48, 11.5], [1.89, 8.3, 11.85], [1.6, 11.31, 12.12], [0.31, 13.67, 12.39], [3.25, 9.84, 12.94], [0.0, 15.87, 13.03], [0.0, 11.88, 13.03], [-3.25, 5.96, 13.13], [-0.31, 2.12, 13.67], [-1.6, 4.49, 13.95], [-1.89, 7.5, 14.22], [1.02, 12.3, 14.6], [-4.51, 7.34, 14.88], [2.59, 9.71, 15.15], [-0.35, 5.88, 15.7], [2.91, 11.9, 15.79], [-2.91, 7.92, 15.79], [0.35, 9.96, 15.89], [-2.59, 6.13, 16.43], [4.51, 8.49, 16.71], [-1.02, 3.54, 16.98], [1.89, 8.33, 17.36], [1.6, 11.34, 17.63], [0.31, 13.71, 17.91], [3.25, 9.88, 18.46], [0.0, 15.9, 18.55], [0.0, 11.92, 18.55], [-3.25, 5.99, 18.64], [-0.31, 2.16, 19.19], [-1.6, 4.52, 19.47], [-1.89, 7.54, 19.74], [1.05, 12.33, 20.11], [-4.57, 7.4, 20.42], [2.62, 9.73, 20.74], [-0.36, 6.0, 21.1], [2.94, 11.86, 21.28], [-2.95, 7.92, 21.31], [0.32, 9.92, 21.4], [-2.69, 6.12, 21.91], [4.46, 8.38, 22.33], [-1.13, 3.2, 22.97], [1.82, 8.15, 22.91], [1.71, 11.39, 23.25], [-0.64, 13.86, 23.66], [3.1, 9.74, 23.95], [-0.06, 7.56, 24.06], [0.21, 12.26, 24.03], [-2.56, 5.27, 24.03], [0.61, 1.97, 25.16], [-1.81, 3.46, 25.52], [-1.8, 6.73, 25.65], [1.52, 13.0, 36.61], [-1.68, 13.01, 36.25], [0.23, 14.61, 34.38], [2.89, 6.64, 33.9], [-1.11, 13.01, 31.9], [-4.24, 6.64, 31.5], [3.36, 6.66, 29.49], [0.25, 13.04, 29.11], [-3.73, 6.54, 27.08], [4.76, 6.61, 26.82], [-4.29, 8.22, 36.61], [4.13, 8.23, 36.25], [0.23, 1.86, 34.38], [2.89, 9.82, 33.9], [4.7, 8.23, 31.9], [-4.24, 9.82, 31.5], [3.36, 9.84, 29.44], [-5.61, 8.24, 29.07], [-3.89, 9.85, 26.86], [-1.06, 1.86, 26.7], [1.52, 3.44, 36.61], [-1.68, 3.45, 36.25], [0.23, 5.05, 34.38], [-2.92, 5.04, 33.9], [-1.11, 3.45, 31.9], [1.57, 5.04, 31.5], [-2.43, 5.04, 29.42], [0.23, 3.4, 29.14], [2.05, 5.07, 27.19], [-0.94, 5.07, 26.68], [1.52, 6.63, 36.61], [-1.68, 6.63, 36.25], [0.23, 8.23, 34.38], [-2.92, 8.23, 33.9], [-1.11, 6.64, 31.9], [1.57, 8.23, 31.5], [-2.5, 8.23, 29.48], [0.23, 6.69, 29.16], [2.04, 8.23, 27.15], [-1.06, 8.25, 26.93], [1.52, 9.82, 36.61], [-1.68, 9.82, 36.25], [0.23, 11.42, 34.38], [-2.92, 11.42, 33.9], [-1.11, 9.82, 31.9], [1.57, 11.42, 31.5], [-2.45, 11.38, 29.41], [0.24, 9.82, 29.1], [2.06, 11.48, 26.98], [-1.01, 11.39, 26.46]], "largest_force_eV_per_A": 0.079}, "notes_on_the_results": {"warnings": ["The Fermi level has reached r²SCAN's own conduction band, whose carriers hold it back, so the barriers are less sure. The edges are read just behind the relaxed atoms.", "The joined cell has rearranged, moving an atom of O in Ca₃WO₆ by 2.1 Å, and another search could end elsewhere.", "The crystals have begun to react or mix, and the values include that. These atoms have lost at least half of their shortest bonds to their own crystal, and are bonded to the other: 2 O of Ca₃WO₆ (from W to Hf)."]}, "run_times": ["structure search with the learned potential PET-MAD and D3 (190 atoms): 596 s on 16 vCPUs (AMD EPYC).", "r²SCAN+rVV10 potentials and edges of a bulk crystal in our DFT code (20 atoms): 10 s on 16 vCPUs (Intel Xeon).", "HSE06 band edges of a bulk crystal in our DFT code (20 atoms): 14 s on 60 vCPUs (Intel Xeon).", "r²SCAN+rVV10 relaxation of a slab in our DFT code, 5 runs (50 to 190 atoms): 137 to 2,219 s each on 16 vCPUs (AMD EPYC).", "r²SCAN+rVV10 single point of a slab in our DFT code, 2 runs (190 atoms): 337 to 356 s each on 60 vCPUs (AMD EPYC).", "r²SCAN+rVV10 single point of a slab in our DFT code, 3 runs (50 to 140 atoms): 105 to 228 s each on 16 vCPUs (AMD EPYC)."]}